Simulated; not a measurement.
{"series": "Wet etching by HF₂⁻, with 3 further water molecules: Si(NH₂)₃ bound to SiH₃ through a bridge", "what_changes": "the bridge", "about": "These values are gathered from the members' own records, and the series may have further members that aren't given here. A pair of members is compared in the methods that have both. The methods disagree on it if two put it in opposite orders, each by more than any stated margin, and it's otherwise too close to tell if one is within that margin. Signs are counted likewise. A percentage is null where the mean size is within the margin. Agreement between methods doesn't show that they're right.", "quantities": [{"quantity": "the free-energy barrier at 25 °C, in kJ/mol, as the largest rise from the separate reactants, their complex or an intermediate", "methods_and_checks": ["Each cluster is a free molecule, whose name gives the bond that breaks after a dash, or as atoms 1 and 2 of its SMILES, and one step's rate isn't a film's etch rate. The functionals' values are def2-TZVPD single points by PySCF 2.15.1, in SMD water unless another continuum is named, on B3LYP-D4's structures, which a learned potential proposed, and with B3LYP-D4's vibrations. Any CCSD(T) is Psi4 1.11's DLPNO, with MP2's correction to the basis limit and ωB97M-V's solvation. The separate reactants are the cluster alone, and the etchant with its waters, each at 1 mol/L but for water, which is pure. Every method's barrier is along the path whose top is the lowest found by ωB97M-V, though it may start from a minimum beside that path, and every method's highest free energy is on that same path, which needn't be the lowest by the other methods. These calculations missed their check against measurements. ωB97M-V's barriers are 13 kJ/mol (17%) off on average for molecules in water, and order 49 of 53 clearly different pairs rightly, but its differences are about as far off as the measured ones are large. Against films' etch rates it's 27 kJ/mol (30%) off for Si, Ge and their compounds, and 44 (54%) too low for metals' oxides. It orders only 24 of 35 clear pairs of films rightly, and wrongly makes nitride faster than silica in dilute HF, and Ge slower than Si in H₂O₂."]}, {"quantity": "the path's highest free energy above the separate reactants at 25 °C, in kJ/mol", "methods_and_checks": ["Each cluster is a free molecule, whose name gives the bond that breaks after a dash, or as atoms 1 and 2 of its SMILES, and one step's rate isn't a film's etch rate. The functionals' values are def2-TZVPD single points by PySCF 2.15.1, in SMD water unless another continuum is named, on B3LYP-D4's structures, which a learned potential proposed, and with B3LYP-D4's vibrations. Any CCSD(T) is Psi4 1.11's DLPNO, with MP2's correction to the basis limit and ωB97M-V's solvation. The separate reactants are the cluster alone, and the etchant with its waters, each at 1 mol/L but for water, which is pure. Every method's barrier is along the path whose top is the lowest found by ωB97M-V, though it may start from a minimum beside that path, and every method's highest free energy is on that same path, which needn't be the lowest by the other methods. These calculations missed their check against measurements. ωB97M-V's barriers are 13 kJ/mol (17%) off on average for molecules in water, and order 49 of 53 clearly different pairs rightly, but its differences are about as far off as the measured ones are large. Against films' etch rates it's 27 kJ/mol (30%) off for Si, Ge and their compounds, and 44 (54%) too low for metals' oxides. It orders only 24 of 35 clear pairs of films rightly, and wrongly makes nitride faster than silica in dilute HF, and Ge slower than Si in H₂O₂."], "members": [{"member": "Si(NH₂)₃–OSiH₃", "ωB97M-V": 59.2, "PBE0-D3(BJ)": 59.1, "r²SCAN-D4": 49.4, "LC-ωPBE-D3(BJ)": 66.9, "ωB97M-V in C-PCM": 62.7}, {"member": "Si(NH₂)₃–NHSiH₃", "ωB97M-V": 50.3, "PBE0-D3(BJ)": 42.3, "r²SCAN-D4": 31.2, "LC-ωPBE-D3(BJ)": 47.6, "CCSD(T)": 58.0, "ωB97M-V in C-PCM": 62.1}, {"member": "Si(NH₂)₃–N(SiH₃)₂", "ωB97M-V": 87.6, "PBE0-D3(BJ)": 79.8, "r²SCAN-D4": 67.8, "LC-ωPBE-D3(BJ)": 95.6, "CCSD(T)": 92.6}, {"member": "Si(NH₂)₃–CH₂SiH₃", "ωB97M-V": 102.6, "PBE0-D3(BJ)": 102.6, "r²SCAN-D4": 87.6, "LC-ωPBE-D3(BJ)": 113.4, "ωB97M-V in C-PCM": 114.8}]}]}